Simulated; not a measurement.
{"material": "Pm-3m YAg(110) on P2₁/c As₂S₃(010)", "family": "metals on semiconductors and insulators", "design": {"substrate": "As2S3", "film": "YAg", "fit": 1}, "method": "One abrupt interface between two stoichiometric slabs in vacuum, at 0 K, with the film strained to the substrate. Indices are on the axes of each space group's standard setting. Each crystal was relaxed beforehand in r²SCAN+rVV10 in VASP. The learned potential PET-MAD ranked its faces and endings, and with D3 chose the arrangement, and but for magnetic metals and some other magnets set the film's thinning and inner displacements and each slab's far face, which DFT holds as they are. r²SCAN+rVV10 in our DFT code (PAW, 480 eV, dipole correction) relaxed up to 6 Å on each side of the interface, and the same atoms of each slab alone, for up to three pairs of endings. The values are those of the pair with the highest work of separation less the cost of its two cuts, which is the potential's less what the bare slabs gain in DFT. Band edges are those of the unstrained bulk crystals in HSE06, plus any spin–orbit shift from r²SCAN in VASP, lined up by the atoms' potentials in each slab's middle, and followed to the interface along any field there.", "check_against_measurements": {"summary": "The barriers were compared with published measurements on 249 pairs, whatever face was measured and with a pair's two barriers related by its measured gap, and were 0.45 eV off for electrons and 0.53 for holes (root mean square), with the largest misses on wide gaps. Their differences between two substrates under one metal beat predicting none, though for electrons only narrowly without the gaps of over 5 eV, but those between two metals on one substrate didn't: they were 0.44 eV off against 0.38, though 70% of those measured at 0.2 eV or more had the right sign. The works were compared with those of 62 pairs, mostly from liquid drops on ceramics or glass and then raised by 28% (the median by which the solid metals' calculated surface energies exceed their liquids' measured surface tensions), and were 0.76 J/m² too high on average, most of all on nitrides, SiC and diamond, and their differences were worse than predicting none (1.04 against 0.54 J/m²). The dipole is unchecked. Where two metals' barriers were calculated to differ by 0.65 eV or more, the measured difference was typically a third of that, so a ranking of metals is the calculation's, and may not hold in real contacts. The 25 electron barriers that were calculated at 0.6 eV or less, with 1.5 eV or more for holes, were 0.5 eV too low on average. About a fifth of the library was added after this comparison: most of its magnets, ordered alloys and semimetals, every crystal of over 24 atoms, and those with Pr, Nd or a noble gas. Eleven electron barriers with those metals, seven of them Cr's, were then 0.77 eV off, or 0.43 without Cr on BN, which was 2.2 eV too low. Three more were stopped unfinished.", "properties": {"electron barrier": {"bar": "missed, with an error in a change of substrate of 0.63 eV, against a bar of 0.40 and 1.31 for predicting no change", "least_change_taken_as_resolved": "0.65 eV"}, "hole barrier": {"bar": "missed, with an error in a change of substrate of 0.80 eV, against a bar of 0.40 and 1.71 for predicting no change", "least_change_taken_as_resolved": "0.8 eV"}}, "failed": {"a barrier's change between two metals on one substrate": "an error of 0.44 eV, against a bar of 0.40 and 0.38 for predicting no change", "work of separation": "an error in a change of 1.04 J/m², against a bar of 0.45 and 0.54 for predicting no change"}}, "known_limit": "Against measurements of liquid metals on crystals with a gap, this method's works of separation did worse than predicting no change. They are those of ideal, clean faces, and can be many times the measured ones, above all on diamond, SiC and nitrides.", "warnings": ["Nothing tests how far the two crystals would react in time, or whether this interface could be grown. Other faces, endings or oxygen contents can give very different values."], "caution": "Some of these results are doubtful; see the notes after them.", "substrate": {"formula": "As2S3", "space_group": "P2_1/c", "lattice_lengths_A": [4.258, 9.609, 12.206], "face": "(010)", "cells_in_the_ending": 1, "outer_planes_before_relaxing": "S₂, As₂S at 0.9 Å, As₂S at 2.0 Å, S₂ at 2.7 Å", "on_the_relaxed_bare_face": "each element's outermost atom lies at a depth of 0.0 Å for S and 0.7 Å for As", "hse06_gap_eV": 2.7, "r2scan_rvv10_gap_without_spin_orbit_coupling_eV": 2.06, "spin_orbit_coupling_included": true, "bare_ionisation_energy_eV": 6.29, "bare_electron_affinity_eV": 3.59}, "film": {"formula": "YAg", "space_group": "Pm-3m", "lattice_lengths_A": [3.61, 3.61, 3.61], "face": "(110)", "cells_in_the_ending": 1, "outer_planes_before_relaxing": "YAg, YAg at 2.6 Å", "on_the_relaxed_bare_face": "each element's outermost atom lies at a depth of 0.0 Å for Y and 0.2 Å for Ag", "note": "The lattice lengths are the unstrained crystal's, and the bare levels the strained film's.", "bare_work_function_eV": 3.43}, "fit": "8 cells of YAg(110) on 3 of As₂S₃(010), with [1-1-1] along [201], in 146.5 Å² and 200 atoms; the film is strained by +2.2% and −2.7% in the plane and +0.4% along its normal", "values": {"electron_barrier_eV": 1.18, "hole_barrier_eV": 1.52, "work_of_separation_J_per_m2": 2.87, "shortest_distance_across_A": 2.46, "interface_dipole_eV": -1.34}, "standard_errors": {}, "definitions": {"electron_barrier_eV": "The substrate's conduction edge less the Fermi level.", "hole_barrier_eV": "The Fermi level less the substrate's valence edge.", "work_of_separation_J_per_m2": "The energy to part the interface into two relaxed slabs, with the film still strained.", "shortest_distance_across_A": "The shortest distance between an atom of the substrate and one of the film.", "interface_dipole_eV": "How far joining raises the film's levels against the substrate's, from where a common vacuum level puts them."}, "search": ["the learned potential PET-MAD, with D3's dispersion, relaxed 32 placings, and has a work of separation of 2.19 J/m² for this one", "As₂S₃ ends, before relaxing and in one cell of its face, in S₂, As₂S at 0.9 Å, As₂S at 2.0 Å, S₂ at 2.7 Å", "YAg ends, before relaxing and in one cell of its face, in YAg, YAg at 2.6 Å"], "other_endings": [], "bonding": "shortest distance across 2.46 Å (Ag–S, the film's atom first); contacts within 1.17 times their covalent radii and 0.7 Å of both atoms' shortest: Ag–S 4.8 per nm² at 2.46–2.70 Å, Y–S 15.0 per nm² at 2.54–3.04 Å, Ag–As 2.7 per nm² at 2.77–3.01 Å, Y–As 10.2 per nm² at 2.91–3.31 Å", "structure": {"cell_A": [[-4.346, 11.472, 0.0], [-12.773, 0.0, 0.0], [0.0, 0.0, 44.8]], "symbols": "S S As As S S As As S S S S As As S S As As S S S S As As S S As As S S S S As As S S As As S S S S As As S S As As S S S S As As S S As As S S S S As As S S As As S S S S As As S S As As S S S S As As S S As As S S S S As As S S As As S S S S As As S S As As S S S S As As S S As As S S Y Ag Y Ag Y Ag Y Ag Y Ag Y Ag Y Ag Y Ag Y Ag Y Ag Y Ag Y Ag Y Ag Y Ag Y Ag Y Ag Y Ag Y Ag Y Ag Y Ag Y Ag Y Ag Y Ag Y Ag Y Ag Y Ag Y Ag Y Ag Y Ag Y Ag Y Ag Y Ag Y Ag Y Ag Y Ag Y Ag Y Ag Y Ag Y Ag Y Ag", "substrate_atoms": 120, "positions_from_the_learned_potential_A": [[-8.41, 9.72, 7.24], [-8.36, 4.65, 7.34], [-6.92, 11.31, 7.92], [-6.85, 3.08, 8.02], [-6.05, 7.18, 8.24], [-8.14, 1.44, 8.96], [-4.77, 8.82, 9.22], [-4.75, 5.61, 9.28], [-6.29, 10.38, 9.86], [-6.23, 4.01, 9.99], [-6.49, 7.48, 12.05], [-6.44, 1.14, 12.23], [-7.96, 5.89, 12.78], [-7.95, 2.69, 12.9], [-4.59, 10.07, 13.04], [-6.67, 4.33, 13.88], [-5.86, 8.43, 14.02], [-5.79, 0.15, 14.15], [-4.35, 6.88, 14.7], [-4.32, 1.75, 14.88], [-8.54, 9.72, 16.85], [-8.51, 4.6, 17.03], [-7.07, 11.32, 17.58], [-7.0, 3.04, 17.71], [-6.19, 7.14, 17.85], [-8.27, 1.4, 18.69], [-4.92, 8.78, 18.83], [-4.9, 5.58, 18.95], [-6.43, 10.33, 19.5], [-6.37, 3.99, 19.68], [-8.67, 8.53, 21.89], [-9.35, 1.6, 22.21], [-9.2, 6.88, 23.08], [-10.88, 2.6, 23.63], [-7.55, 10.62, 24.24], [-9.05, 4.32, 25.67], [-7.38, 8.6, 25.26], [-8.16, 0.67, 23.88], [-5.92, 5.08, 25.13], [-6.23, 1.88, 23.91], [-4.15, 9.72, 7.24], [-4.1, 4.65, 7.34], [-15.43, 11.31, 7.92], [-2.59, 3.08, 8.02], [-14.56, 7.18, 8.24], [-3.88, 1.44, 8.96], [-13.28, 8.82, 9.22], [-13.26, 5.61, 9.28], [-14.8, 10.38, 9.86], [-1.97, 4.01, 9.99], [-15.01, 7.48, 12.05], [-2.18, 1.14, 12.23], [-3.71, 5.89, 12.78], [-3.69, 2.69, 12.9], [-13.1, 10.07, 13.04], [-2.42, 4.33, 13.88], [-14.38, 8.43, 14.02], [-1.53, 0.15, 14.15], [-12.87, 6.88, 14.7], [-12.83, 1.75, 14.88], [-4.29, 9.72, 16.85], [-4.25, 4.6, 17.03], [-15.59, 11.32, 17.58], [-2.74, 3.04, 17.71], [-14.7, 7.14, 17.85], [-4.01, 1.4, 18.69], [-13.43, 8.78, 18.83], [-13.41, 5.58, 18.95], [-14.94, 10.33, 19.5], [-2.11, 3.99, 19.68], [-4.77, 7.43, 22.84], [-3.1, 1.27, 22.02], [-6.07, 5.61, 22.91], [-5.12, 2.29, 21.77], [-15.03, 10.14, 24.83], [-4.31, 4.33, 22.25], [-5.04, 8.09, 25.07], [-9.62, 10.55, 25.29], [-2.47, 6.31, 25.72], [-2.77, 2.29, 25.38], [-12.67, 9.72, 7.24], [-12.62, 4.65, 7.34], [-11.18, 11.31, 7.92], [-11.11, 3.08, 8.02], [-10.3, 7.18, 8.24], [-12.4, 1.44, 8.96], [-9.02, 8.82, 9.22], [-9.0, 5.61, 9.28], [-10.54, 10.38, 9.86], [-10.49, 4.01, 9.99], [-10.75, 7.48, 12.05], [-10.69, 1.14, 12.23], [-12.22, 5.89, 12.78], [-12.2, 2.69, 12.9], [-8.85, 10.07, 13.04], [-10.93, 4.33, 13.88], [-10.12, 8.43, 14.02], [-10.05, 0.15, 14.15], [-8.61, 6.88, 14.7], [-8.58, 1.75, 14.88], [-12.8, 9.72, 16.85], [-12.77, 4.6, 17.03], [-11.33, 11.32, 17.58], [-11.26, 3.04, 17.71], [-10.45, 7.14, 17.85], [-12.53, 1.4, 18.69], [-9.17, 8.78, 18.83], [-9.15, 5.58, 18.95], [-10.68, 10.33, 19.5], [-10.63, 3.99, 19.68], [-11.24, 6.47, 22.02], [-12.79, 1.39, 22.94], [-12.13, 4.54, 22.54], [-1.85, 2.71, 23.2], [-12.11, 10.05, 23.02], [-12.65, 4.61, 24.85], [-12.66, 8.56, 24.65], [-4.5, 10.46, 24.93], [-10.59, 7.62, 25.15], [-11.32, 1.46, 26.62], [-4.79, 5.74, 37.56], [-7.99, 5.74, 37.37], [-6.94, 7.17, 34.98], [-5.85, 4.31, 35.08], [-4.79, 5.74, 32.44], [-7.98, 5.74, 32.44], [-6.9, 7.16, 29.98], [-5.92, 4.25, 29.45], [-4.63, 5.89, 27.17], [-7.87, 5.74, 27.63], [-9.07, 8.61, 37.56], [-12.27, 8.61, 37.37], [-11.22, 10.04, 34.98], [-10.13, 7.17, 35.08], [-9.07, 8.6, 32.44], [-12.26, 8.6, 32.44], [-11.31, 10.11, 29.93], [-10.22, 7.08, 29.7], [-9.23, 8.59, 27.36], [-12.37, 8.71, 27.51], [-2.62, 0.01, 37.56], [-5.81, 0.01, 37.37], [-4.76, 1.44, 34.98], [-8.02, 10.04, 35.08], [-2.62, 0.0, 32.44], [-5.81, 0.0, 32.44], [-4.85, 1.44, 29.92], [-8.0, 10.1, 29.75], [-7.25, 11.46, 26.8], [-6.01, 0.08, 27.5], [-6.9, 2.87, 37.56], [-10.09, 2.87, 37.37], [-9.04, 4.3, 34.98], [-7.96, 1.44, 35.08], [-6.9, 2.87, 32.44], [-10.09, 2.87, 32.44], [-8.98, 4.34, 30.03], [-7.92, 1.52, 29.32], [-6.83, 2.98, 26.39], [-9.73, 3.01, 27.72], [-11.18, 5.74, 37.56], [-14.37, 5.74, 37.37], [-13.32, 7.17, 34.98], [-12.24, 4.31, 35.08], [-11.18, 5.74, 32.44], [-14.37, 5.74, 32.44], [-13.27, 7.22, 29.97], [-12.16, 4.37, 29.49], [-11.07, 5.63, 26.78], [-14.11, 5.69, 27.75], [-15.46, 8.61, 37.56], [-5.88, 8.61, 37.37], [-4.83, 10.04, 34.98], [-3.74, 7.17, 35.08], [-15.46, 8.6, 32.44], [-5.88, 8.6, 32.44], [-4.83, 9.99, 30.08], [-3.65, 7.19, 29.8], [-15.47, 8.59, 26.96], [-6.04, 8.79, 27.71], [-9.01, 0.01, 37.56], [-12.2, 0.01, 37.37], [-11.15, 1.44, 34.98], [-14.41, 10.04, 35.08], [-9.0, 0.0, 32.44], [-12.2, 0.0, 32.44], [-11.23, 1.41, 29.64], [-14.43, 10.04, 29.59], [-13.49, 11.45, 26.73], [-4.37, 11.16, 27.55], [-13.29, 2.87, 37.56], [-3.71, 2.87, 37.37], [-2.66, 4.3, 34.98], [-1.57, 1.44, 35.08], [-13.28, 2.87, 32.44], [-3.7, 2.87, 32.44], [-2.58, 4.26, 29.99], [-1.68, 1.35, 29.52], [-13.43, 2.92, 26.82], [-3.83, 2.93, 27.67]], "relaxed_positions_A": [[-8.41, 9.72, 7.24], [-8.36, 4.65, 7.34], [-6.92, 11.31, 7.92], [-6.85, 3.08, 8.02], [-6.05, 7.18, 8.24], [-8.14, 1.44, 8.96], [-4.77, 8.82, 9.22], [-4.75, 5.61, 9.28], [-6.29, 10.38, 9.86], [-6.23, 4.01, 9.99], [-6.49, 7.48, 12.05], [-6.44, 1.14, 12.23], [-7.96, 5.89, 12.78], [-7.95, 2.69, 12.9], [-4.59, 10.07, 13.04], [-6.67, 4.33, 13.88], [-5.86, 8.43, 14.02], [-5.79, 0.15, 14.15], [-4.35, 6.88, 14.7], [-4.32, 1.75, 14.88], [-8.54, 9.72, 16.85], [-8.51, 4.6, 17.03], [-7.07, 11.32, 17.58], [-7.0, 3.04, 17.71], [-6.19, 7.14, 17.85], [-8.27, 1.4, 18.69], [-4.92, 8.78, 18.83], [-4.9, 5.58, 18.95], [-6.43, 10.33, 19.5], [-6.37, 3.99, 19.68], [-8.37, 8.78, 21.94], [-8.58, 2.46, 22.54], [-8.87, 7.14, 23.4], [-10.43, 2.97, 23.71], [-7.06, 10.74, 24.22], [-9.33, 4.36, 25.1], [-7.31, 8.75, 25.28], [-8.13, 0.39, 24.04], [-6.45, 5.77, 25.61], [-5.9, 0.82, 24.05], [-4.15, 9.72, 7.24], [-4.1, 4.65, 7.34], [-15.43, 11.31, 7.92], [-2.59, 3.08, 8.02], [-14.56, 7.18, 8.24], [-3.88, 1.44, 8.96], [-13.28, 8.82, 9.22], [-13.26, 5.61, 9.28], [-14.8, 10.38, 9.86], [-1.97, 4.01, 9.99], [-15.01, 7.48, 12.05], [-2.18, 1.14, 12.23], [-3.71, 5.89, 12.78], [-3.69, 2.69, 12.9], [-13.1, 10.07, 13.04], [-2.42, 4.33, 13.88], [-14.38, 8.43, 14.02], [-1.53, 0.15, 14.15], [-12.87, 6.88, 14.7], [-12.83, 1.75, 14.88], [-4.29, 9.72, 16.85], [-4.25, 4.6, 17.03], [-15.59, 11.32, 17.58], [-2.74, 3.04, 17.71], [-14.7, 7.14, 17.85], [-4.01, 1.4, 18.69], [-13.43, 8.78, 18.83], [-13.41, 5.58, 18.95], [-14.94, 10.33, 19.5], [-2.11, 3.99, 19.68], [-4.93, 7.71, 22.86], [-3.41, 1.35, 21.88], [-6.87, 7.08, 21.87], [-5.57, 1.96, 21.91], [-14.83, 10.19, 25.49], [-5.27, 4.02, 22.71], [-4.93, 8.34, 25.11], [-10.06, 11.12, 27.75], [-2.56, 6.22, 26.01], [-2.91, 2.49, 25.42], [-12.67, 9.72, 7.24], [-12.62, 4.65, 7.34], [-11.18, 11.31, 7.92], [-11.11, 3.08, 8.02], [-10.3, 7.18, 8.24], [-12.4, 1.44, 8.96], [-9.02, 8.82, 9.22], [-9.0, 5.61, 9.28], [-10.54, 10.38, 9.86], [-10.49, 4.01, 9.99], [-10.75, 7.48, 12.05], [-10.69, 1.14, 12.23], [-12.22, 5.89, 12.78], [-12.2, 2.69, 12.9], [-8.85, 10.07, 13.04], [-10.93, 4.33, 13.88], [-10.12, 8.43, 14.02], [-10.05, 0.15, 14.15], [-8.61, 6.88, 14.7], [-8.58, 1.75, 14.88], [-12.8, 9.72, 16.85], [-12.77, 4.6, 17.03], [-11.33, 11.32, 17.58], [-11.26, 3.04, 17.71], [-10.45, 7.14, 17.85], [-12.53, 1.4, 18.69], [-9.17, 8.78, 18.83], [-9.15, 5.58, 18.95], [-10.68, 10.33, 19.5], [-10.63, 3.99, 19.68], [-10.64, 6.42, 22.04], [-13.31, 1.91, 22.72], [-11.87, 4.65, 22.6], [-2.46, 3.01, 22.99], [-12.88, 10.24, 22.64], [-12.65, 4.8, 24.83], [-12.87, 9.22, 24.71], [-4.8, 10.79, 24.81], [-10.68, 7.47, 25.95], [-11.08, 1.72, 27.12], [-4.61, 5.52, 37.75], [-7.81, 5.52, 37.56], [-6.76, 6.95, 35.17], [-5.67, 4.09, 35.27], [-4.61, 5.52, 32.63], [-7.8, 5.52, 32.63], [-6.77, 6.96, 30.18], [-5.4, 4.18, 30.1], [-4.63, 5.51, 27.37], [-7.81, 5.46, 27.75], [-8.89, 8.39, 37.75], [-12.09, 8.39, 37.56], [-11.04, 9.82, 35.17], [-9.95, 6.96, 35.27], [-8.89, 8.39, 32.63], [-12.08, 8.39, 32.63], [-11.08, 9.83, 30.15], [-10.08, 6.85, 30.04], [-8.99, 8.38, 27.62], [-12.24, 8.36, 27.76], [-2.44, -0.21, 37.75], [-5.63, -0.21, 37.56], [-4.58, 1.22, 35.17], [-7.84, 9.82, 35.27], [-2.44, -0.22, 32.63], [-5.63, -0.22, 32.63], [-4.67, 1.16, 30.09], [-7.69, 9.86, 30.08], [-7.36, 11.52, 26.72], [-6.34, 2.57, 27.97], [-6.72, 2.66, 37.75], [-9.91, 2.66, 37.56], [-8.86, 4.09, 35.17], [-7.78, 1.22, 35.27], [-6.72, 2.65, 32.63], [-9.91, 2.65, 32.63], [-8.78, 4.07, 30.14], [-8.09, 1.15, 30.07], [-6.88, 3.38, 24.64], [-8.89, 2.91, 27.3], [-11.0, 5.52, 37.75], [-14.19, 5.52, 37.56], [-13.14, 6.95, 35.17], [-12.06, 4.09, 35.27], [-11.0, 5.52, 32.63], [-14.19, 5.52, 32.63], [-13.25, 7.02, 30.17], [-11.99, 4.35, 30.01], [-11.05, 5.18, 27.06], [-13.99, 5.28, 27.85], [-15.28, 8.39, 37.75], [-5.7, 8.39, 37.56], [-4.65, 9.82, 35.17], [-3.56, 6.96, 35.27], [-15.28, 8.39, 32.63], [-5.7, 8.39, 32.63], [-4.57, 9.8, 30.21], [-3.64, 6.83, 30.08], [-15.41, 8.42, 27.35], [-5.9, 8.77, 27.87], [-8.83, -0.21, 37.75], [-12.02, -0.21, 37.56], [-10.97, 1.22, 35.17], [-14.23, 9.82, 35.27], [-8.83, -0.22, 32.63], [-12.02, -0.22, 32.63], [-11.21, 1.36, 29.72], [-14.1, 10.01, 29.8], [-12.97, 11.39, 27.02], [-4.41, 11.18, 27.52], [-13.11, 2.66, 37.75], [-3.53, 2.66, 37.56], [-2.48, 4.09, 35.17], [-1.39, 1.22, 35.27], [-13.11, 2.65, 32.63], [-3.53, 2.65, 32.63], [-2.3, 3.95, 30.24], [-1.65, 0.98, 29.68], [-13.02, 2.21, 25.3], [-3.48, 2.78, 27.91]], "largest_force_eV_per_A": 0.069}, "notes_on_the_results": {"warnings": ["The joined cell has rearranged, moving an atom of As in As₂S₃ by 5.8 Å and an atom of Y in YAg by 3.0 Å, and another search could end elsewhere.", "The crystals have begun to react or mix, and the values include that. These atoms have lost at least half of their shortest bonds to their own crystal, and are bonded to the other: 4 S of As₂S₃ (from As to Ag), 2 As of As₂S₃ (from S to Y), 5 S of As₂S₃ (from As to Y), 1 As of As₂S₃ (from S to Ag) and 2 Y of YAg (from Ag to S).", "In the joined cell, through much of the slab of YAg, some distances between neighbours have changed by about 0.4 Å beyond any strain, so it may no longer have the structure that is named."]}, "run_times": ["structure search with the learned potential PET-MAD and D3 (200 atoms): 614 s on 16 vCPUs (AMD EPYC).", "r²SCAN+rVV10 potentials and edges of a bulk crystal in our DFT code (20 atoms): 8 s on 16 vCPUs (AMD EPYC).", "HSE06 band edges of a bulk crystal in our DFT code (20 atoms): 20 s on 16 vCPUs (AMD EPYC).", "r²SCAN+rVV10 relaxation of a slab in our DFT code, 3 runs (80 to 200 atoms): 53 to 1,614 s each on 16 vCPUs (AMD EPYC, Intel Xeon).", "r²SCAN+rVV10 single point of a slab in our DFT code (200 atoms): 540 s on 60 vCPUs (Intel Xeon).", "r²SCAN+rVV10 single point of a slab in our DFT code, 2 runs (80 to 120 atoms): 60 to 162 s each on 16 vCPUs (AMD EPYC)."]}